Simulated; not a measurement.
{"material": "Fddd TiSi₂(001) on R3m InSe(0001)", "family": "metals on semiconductors and insulators", "design": {"substrate": "InSe R3m", "film": "TiSi2", "fit": 1}, "method": "One abrupt interface between two stoichiometric slabs in vacuum, at 0 K, with the film strained to the substrate. Indices are on the axes of each space group's standard setting. Each crystal was relaxed beforehand in r²SCAN+rVV10 in VASP. The learned potential PET-MAD ranked its faces and endings, and with D3 chose the arrangement, and but for magnetic metals and some other magnets set the film's thinning and inner displacements and each slab's far face, which DFT holds as they are. r²SCAN+rVV10 in our DFT code (PAW, 480 eV, dipole correction) relaxed up to 6 Å on each side of the interface, and the same atoms of each slab alone, for up to three pairs of endings. The values are those of the pair with the highest work of separation less the cost of its two cuts, which is the potential's less what the bare slabs gain in DFT. Band edges are those of the unstrained bulk crystals in HSE06, plus any spin–orbit shift from r²SCAN in VASP, lined up by the atoms' potentials in each slab's middle, and followed to the interface along any field there.", "check_against_measurements": {"summary": "The barriers were compared with published measurements on 249 pairs, whatever face was measured and with a pair's two barriers related by its measured gap, and were 0.45 eV off for electrons and 0.53 for holes (root mean square), with the largest misses on wide gaps. Their differences between two substrates under one metal beat predicting none, though for electrons only narrowly without the gaps of over 5 eV, but those between two metals on one substrate didn't: they were 0.44 eV off against 0.38, though 70% of those measured at 0.2 eV or more had the right sign. The works were compared with those of 62 pairs, mostly from liquid drops on ceramics or glass and then raised by 28% (the median by which the solid metals' calculated surface energies exceed their liquids' measured surface tensions), and were 0.76 J/m² too high on average, most of all on nitrides, SiC and diamond, and their differences were worse than predicting none (1.04 against 0.54 J/m²). The dipole is unchecked. Where two metals' barriers were calculated to differ by 0.65 eV or more, the measured difference was typically a third of that, so a ranking of metals is the calculation's, and may not hold in real contacts. The 25 electron barriers that were calculated at 0.6 eV or less, with 1.5 eV or more for holes, were 0.5 eV too low on average. About a fifth of the library was added after this comparison: most of its magnets, ordered alloys and semimetals, every crystal of over 24 atoms, and those with Pr, Nd or a noble gas. Eleven electron barriers with those metals, seven of them Cr's, were then 0.77 eV off, or 0.43 without Cr on BN, which was 2.2 eV too low. Three more were stopped unfinished.", "properties": {"electron barrier": {"bar": "missed, with an error in a change of substrate of 0.63 eV, against a bar of 0.40 and 1.31 for predicting no change", "least_change_taken_as_resolved": "0.65 eV"}, "hole barrier": {"bar": "missed, with an error in a change of substrate of 0.80 eV, against a bar of 0.40 and 1.71 for predicting no change", "least_change_taken_as_resolved": "0.8 eV"}}, "failed": {"a barrier's change between two metals on one substrate": "an error of 0.44 eV, against a bar of 0.40 and 0.38 for predicting no change", "work of separation": "an error in a change of 1.04 J/m², against a bar of 0.45 and 0.54 for predicting no change"}}, "known_limit": "Against measurements of liquid metals on crystals with a gap, this method's works of separation did worse than predicting no change. They are those of ideal, clean faces, and can be many times the measured ones, above all on diamond, SiC and nitrides. Our DFT code often warns that a k-mesh, which is shifted off Γ, lacks the crystal's symmetry. For 107 bulk crystals with that warning, the HSE06 gaps were within 0.1 eV of VASP's. Its effect on the slabs is untested.", "warnings": ["Nothing tests how far the two crystals would react in time, or whether this interface could be grown. Other faces, endings or oxygen contents can give very different values."], "caution": "Some of these results are doubtful; see the notes after them.", "substrate": {"formula": "InSe", "space_group": "R3m", "lattice_lengths_A": [4.022, 4.022, 25.297], "face": "(0001)", "cells_in_the_ending": 1, "outer_planes_before_relaxing": "Se, In at 1.3 Å", "on_the_relaxed_bare_face": "each element's outermost atom lies at a depth of 0.0 Å for Se and 1.3 Å for In", "hse06_gap_eV": 1.12, "r2scan_rvv10_gap_without_spin_orbit_coupling_eV": 0.8, "spin_orbit_coupling_included": true, "bare_ionisation_energy_eV": 5.68, "bare_electron_affinity_eV": 4.55}, "film": {"formula": "TiSi2", "space_group": "Fddd", "lattice_lengths_A": [4.777, 8.226, 8.508], "face": "(001)", "cells_in_the_ending": 1, "outer_planes_before_relaxing": "TiSi₂, TiSi₂ at 2.1 Å", "on_the_relaxed_bare_face": "each element's outermost atom lies at a depth of 0.0 Å for Ti and 0.1 Å for Si", "note": "The lattice lengths are the unstrained crystal's, and the bare levels the strained film's.", "bare_work_function_eV": 3.8}, "fit": "3 cells of TiSi₂(001) on 4 of InSe(0001), with [310] along [1-210], in 56.0 Å² and 102 atoms; the film is strained by −2.2% and −2.8% in the plane and +1.4% along its normal", "values": {"electron_barrier_eV": -0.16, "hole_barrier_eV": 1.28, "work_of_separation_J_per_m2": 0.51, "shortest_distance_across_A": 2.8, "interface_dipole_eV": -0.6}, "standard_errors": {"electron_barrier_eV": 0.2, "hole_barrier_eV": 0.2, "interface_dipole_eV": 0.2}, "definitions": {"electron_barrier_eV": "The substrate's conduction edge less the Fermi level.", "hole_barrier_eV": "The Fermi level less the substrate's valence edge.", "work_of_separation_J_per_m2": "The energy to part the interface into two relaxed slabs, with the film still strained.", "shortest_distance_across_A": "The shortest distance between an atom of the substrate and one of the film.", "interface_dipole_eV": "How far joining raises the film's levels against the substrate's, from where a common vacuum level puts them.", "standard_errors": "Rough allowances for tied endings, a field in a slab, charge in r²SCAN's bands or a semimetal's gap on the k-mesh. They aren't statistical, and leave out the method's own error."}, "search": ["the learned potential PET-MAD, with D3's dispersion, relaxed 32 placings, and has a work of separation of 0.73 J/m² for this one", "InSe ends, before relaxing and in one cell of its face, in Se, In at 1.3 Å", "TiSi₂ ends, before relaxing and in one cell of its face, in TiSi₂, TiSi₂ at 2.1 Å"], "other_endings": [], "bonding": "shortest distance across 2.80 Å (Ti–Se, the film's atom first); contacts within 1.17 times their covalent radii and 0.7 Å of both atoms' shortest: Ti–Se 5.4 per nm² at 2.80–2.84 Å", "structure": {"cell_A": [[8.044, 0.0, 0.0], [-4.022, 6.966, 0.0], [0.0, 0.0, 50.4]], "symbols": "Se In In Se Se In In Se Se In In Se Se In In Se Se In In Se Se In In Se Se In In Se Se In In Se Se In In Se Se In In Se Se In In Se Se In In Se Ti Si Si Ti Si Si Ti Si Si Ti Si Si Ti Si Si Ti Si Si Ti Si Si Ti Si Si Ti Si Si Ti Si Si Ti Si Si Ti Si Si Ti Si Si Ti Si Si Ti Si Si Ti Si Si Ti Si Si Ti Si Si", "substrate_atoms": 48, "positions_from_the_learned_potential_A": [[2.02, 3.49, 7.35], [0.0, 2.33, 8.62], [-0.0, 2.32, 11.42], [4.02, 0.0, 12.69], [-0.0, 2.32, 15.79], [2.01, 1.16, 17.06], [2.01, 1.16, 19.85], [0.0, 2.32, 21.12], [2.01, 1.16, 24.23], [0.01, 0.01, 25.47], [5.87, 3.5, 28.28], [2.27, 1.08, 29.65], [4.03, 0.01, 7.35], [-2.01, 5.81, 8.62], [-2.01, 5.81, 11.42], [2.01, 3.48, 12.69], [-2.01, 5.81, 15.79], [0.0, 4.64, 17.06], [0.0, 4.64, 19.85], [-2.01, 5.81, 21.12], [-0.0, 4.64, 24.23], [6.02, 3.49, 25.48], [0.09, 0.14, 28.27], [-0.07, 4.37, 29.64], [-2.01, 3.49, 7.35], [4.03, 2.33, 8.62], [4.02, 2.32, 11.42], [8.04, 0.0, 12.69], [4.02, 2.32, 15.79], [6.03, 1.16, 17.06], [6.03, 1.16, 19.85], [4.02, 2.32, 21.12], [6.03, 1.16, 24.23], [-0.0, 6.95, 25.48], [2.03, 3.4, 28.3], [6.03, 1.17, 29.54], [0.0, 0.01, 7.35], [2.02, 5.81, 8.62], [2.01, 5.81, 11.42], [6.03, 3.48, 12.69], [2.01, 5.81, 15.79], [4.02, 4.64, 17.06], [4.02, 4.64, 19.85], [2.01, 5.81, 21.12], [4.02, 4.64, 24.23], [2.01, 3.48, 25.49], [0.11, 6.76, 28.28], [3.88, 4.83, 29.6], [5.37, 2.25, 43.05], [0.03, 2.19, 42.97], [2.67, 6.95, 42.97], [-0.66, 3.41, 40.85], [0.71, 1.11, 40.86], [6.01, 1.07, 40.86], [7.38, 1.08, 38.72], [2.0, 5.69, 38.71], [0.7, 3.45, 38.71], [1.35, 6.89, 36.58], [-1.31, 2.28, 36.59], [4.01, 6.85, 36.58], [5.38, 2.23, 34.48], [-0.02, 2.26, 34.45], [2.72, 6.91, 34.43], [3.39, 5.69, 32.21], [0.57, 1.16, 32.38], [6.07, 1.03, 32.3], [1.35, 4.57, 43.05], [4.05, 4.51, 42.97], [2.67, 2.3, 42.97], [3.36, 5.73, 40.85], [4.73, 3.43, 40.86], [1.99, 3.39, 40.86], [3.36, 3.41, 38.72], [2.0, 1.04, 38.71], [-3.32, 5.77, 38.71], [1.35, 2.25, 36.59], [2.72, 4.61, 36.58], [4.01, 2.21, 36.59], [1.36, 4.59, 34.47], [4.02, 4.53, 34.42], [2.72, 2.26, 34.45], [3.28, 1.08, 32.21], [4.73, 3.4, 32.34], [2.08, 3.36, 32.4], [-2.67, 6.89, 43.05], [0.03, 6.84, 42.97], [-1.35, 4.63, 42.97], [3.36, 1.09, 40.85], [0.71, 5.75, 40.86], [-2.03, 5.71, 40.86], [-0.66, 5.73, 38.72], [6.03, 3.37, 38.71], [4.72, 1.12, 38.71], [5.37, 4.56, 36.58], [-1.32, 6.93, 36.59], [-0.01, 4.53, 36.59], [-2.68, 6.89, 34.46], [-0.03, 6.89, 34.44], [-1.3, 4.59, 34.44], [-0.6, 3.47, 32.2], [0.69, 5.87, 32.37], [-1.99, 5.65, 32.37]], "relaxed_positions_A": [[2.02, 3.49, 7.35], [0.0, 2.33, 8.62], [0.0, 2.32, 11.42], [4.02, 0.0, 12.69], [0.0, 2.32, 15.79], [2.01, 1.16, 17.06], [2.01, 1.16, 19.85], [0.0, 2.32, 21.12], [2.01, 1.16, 24.23], [0.01, 0.01, 25.48], [5.94, 3.54, 28.25], [2.43, 1.02, 29.59], [4.03, 0.01, 7.35], [-2.01, 5.81, 8.62], [-2.01, 5.81, 11.42], [2.01, 3.48, 12.69], [-2.01, 5.81, 15.79], [0.0, 4.64, 17.06], [0.0, 4.64, 19.85], [-2.01, 5.81, 21.12], [0.0, 4.64, 24.23], [6.03, 3.49, 25.46], [0.2, 0.13, 28.26], [-0.01, 4.3, 29.67], [-2.01, 3.49, 7.35], [4.03, 2.33, 8.62], [4.02, 2.32, 11.42], [8.04, 0.0, 12.69], [4.02, 2.32, 15.79], [6.03, 1.16, 17.06], [6.03, 1.16, 19.85], [4.02, 2.32, 21.12], [6.03, 1.16, 24.23], [-0.02, 6.97, 25.52], [2.12, 3.37, 28.3], [6.21, 1.27, 29.55], [0.0, 0.01, 7.35], [2.02, 5.81, 8.62], [2.01, 5.81, 11.42], [6.03, 3.48, 12.69], [2.01, 5.81, 15.79], [4.02, 4.64, 17.06], [4.02, 4.64, 19.85], [2.01, 5.81, 21.12], [4.02, 4.64, 24.23], [2.0, 3.48, 25.5], [0.4, 6.68, 28.29], [3.94, 4.84, 29.6], [5.39, 2.2, 43.18], [0.05, 2.15, 43.1], [2.69, 6.9, 43.1], [-0.64, 3.36, 40.98], [0.73, 1.06, 40.99], [6.03, 1.02, 40.99], [7.4, 1.04, 38.85], [2.02, 5.64, 38.84], [0.72, 3.4, 38.85], [1.37, 6.85, 36.7], [-1.29, 2.24, 36.73], [4.03, 6.81, 36.72], [5.4, 2.18, 34.59], [0.0, 2.2, 34.56], [2.74, 6.86, 34.55], [3.41, 5.64, 32.27], [0.61, 1.09, 32.48], [6.07, 1.0, 32.42], [1.37, 4.52, 43.18], [4.07, 4.47, 43.1], [2.69, 2.26, 43.1], [3.38, 5.68, 40.98], [4.75, 3.38, 40.99], [2.01, 3.34, 40.99], [3.38, 3.36, 38.85], [2.02, 1.0, 38.84], [-3.3, 5.72, 38.85], [1.37, 2.2, 36.7], [2.74, 4.56, 36.71], [4.03, 2.17, 36.73], [1.38, 4.53, 34.57], [4.04, 4.48, 34.53], [2.74, 2.21, 34.56], [3.32, 1.03, 32.28], [4.77, 3.33, 32.44], [2.08, 3.29, 32.5], [-2.65, 6.84, 43.18], [0.05, 6.79, 43.1], [-1.33, 4.58, 43.1], [3.38, 1.04, 40.98], [0.73, 5.71, 40.99], [-2.01, 5.66, 40.99], [-0.64, 5.68, 38.85], [6.05, 3.32, 38.84], [4.74, 1.08, 38.85], [5.4, 4.52, 36.69], [-1.3, 6.87, 36.72], [0.02, 4.49, 36.72], [-2.66, 6.84, 34.57], [-0.01, 6.84, 34.57], [-1.28, 4.53, 34.54], [-0.59, 3.4, 32.26], [0.7, 5.81, 32.49], [-1.96, 5.63, 32.47]], "largest_force_eV_per_A": 0.075}, "notes_on_the_results": {"warnings": ["The Fermi level has reached r²SCAN's own conduction band, whose carriers hold it back, so the barriers are less sure. The edges are read just behind the relaxed atoms.", "A negative barrier's size isn't reliable, since the edges were corrected after the charge had settled, and the k-mesh misses the band's extremum. It means that there is little or no barrier, and that the other is about the gap."]}, "run_times": ["structure search with the learned potential PET-MAD and D3 (102 atoms): 129 s on 16 vCPUs (AMD EPYC).", "r²SCAN+rVV10 potentials and edges of a bulk crystal in our DFT code (4 atoms): 8 s on 16 vCPUs (Intel Xeon).", "HSE06 band edges of a bulk crystal in our DFT code (4 atoms): 13 s on 16 vCPUs (AMD EPYC).", "r²SCAN+rVV10 relaxation of a slab in our DFT code, 3 runs (48 to 102 atoms): 27 to 301 s each on 16 vCPUs (AMD EPYC).", "r²SCAN+rVV10 single point of a slab in our DFT code, 3 runs (48 to 102 atoms): 49 to 1,015 s each on 16 vCPUs (AMD EPYC, Intel Xeon)."]}